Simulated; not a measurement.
{"formula": "MnAlCm3S7", "space_group": "P6_3", "property": "effective masses", "method": {"name": "r²SCAN without spin–orbit coupling or phonons, as the bare bands' conductivity masses, averaged over each edge's carriers at 300 K", "program": "The DFT code and BoltzTraP2 26.3.1"}, "notes": ["A carrier's mass is the harmonic mean over directions.", "The distance to the next band is the least at one k-point, among the states within 0.1 eV of the edge.", "The masses are averaged over magnetic domains.", "The moments are held in their order, which a real crystal may have lost at 300 K. Another order, even of nearly the same energy, can halve or double a heavy mass.", "Values are capped at 50 mₑ. A heavier mass is only rough, and the interpolation's noise can make it far too light.", "In reality an actinide's 5f bands are much changed by spin–orbit coupling and by correlation, which are left out, so the figures for any edge that is made of them are only a rough guide.", "The remaining notes are on the crystal's structure and ground state.", "Nearly all the compounds of Cm from which the hull is built are copies of like elements' compounds, so a missing competing phase is likelier than usual.", "r²SCAN can choose the wrong magnetic order, or give one to a crystal that really has none."], "caution": "Some of these results are doubtful; see the notes after them.", "values": {"electron_mass_mₑ": 5.4, "electron_masses_by_direction_mₑ": {"in the ab plane": "over 50", "along c": 1.9}, "electron_density_of_states_mass_mₑ": 8.5, "effective_density_of_conduction_states_at_300_K_per_cm3": 6.3e+20, "distance_to_the_next_conduction_band_of_its_spin_eV": 0.0, "hole_mass_mₑ": 5.2, "hole_masses_by_direction_mₑ": {"in the ab plane": 7.5, "along c": 3.2}, "hole_density_of_states_mass_mₑ": 5.6, "effective_density_of_valence_states_at_300_K_per_cm3": 3.4e+20, "distance_to_the_next_valence_band_of_its_spin_eV": 0.0}, "structure": {"cell": {"a": 9.846, "c": 6.174}, "sites": [["Mn", "2a", 0, 0, 0], ["Al", "2b", "1/3", "2/3", 0.108], ["Cm", "6c", 0.1508, 0.3785, 0.6855], ["S", "2b", "1/3", "2/3", 0.4693], ["S", "6c", 0.0949, 0.5732, 0.9577], ["S", "6c", 0.1, 0.2392, 0.2637]], "relaxed_in": "r²SCAN", "starting_structure": "a guess, made by putting other elements into another crystal's structure, with its cell estimated from like compounds, by learned potentials and a fit to DFT's volumes"}, "ground_state": {"method": "r²SCAN", "program": "dft", "energy_above_hull_meV_per_atom": 0, "magnetic_order": "antiferromagnetic"}, "notes_on_the_results": {"notes": ["Electrons: 67 mₑ in the ab plane and 1.89 along c, with a harmonic mean of 5.36. Their density-of-states mass, with all bands and valleys, is 8.55 mₑ. At the edge's own wavevector, the next band of its spin lies 0.04 eV higher. Among the states within 0.1 eV of the edge, that vertical distance falls to zero.", "The magnetic cell is twice as large as the crystal's primitive cell. That folds the bands, so the next band can be the same one, brought from another wavevector.", "The remaining notes are on the crystal's structure and ground state.", "Without a U, the gap in r²SCAN of a compound with moments on an open d shell can be several times too narrow."], "on_the_method": {"known_error": "We have no test on magnets or on bands as narrow as its electrons' and holes', whose masses depend strongly on the functional, and whose real carriers often hop as small polarons."}}, "run_times": {"this_property": ["r²SCAN single point with band energies, 13 runs (48 atoms, 40 k-points, spin-polarised): from 5.3 min (bands at 1 k-point) to 35 min (bands at 104 k-points) on 16 vCPUs (Intel Xeon), summing to 5.6 h.", "BoltzTraP2, band interpolation and Boltzmann transport (48 atoms, 44 bands, 446 irreducible k-points): 16 s on 4 vCPUs (Intel Xeon).", "Together these used 90 vCPU-hours."]}}